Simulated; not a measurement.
{"material": "P2₁3 OsSi(100) on P-3m1 BaMg₂Sb₂(10-11)", "family": "junctions of semiconductors and insulators", "design": {"substrate": "BaMg2Sb2", "film": "OsSi", "fit": 1}, "method": "One abrupt interface between two stoichiometric slabs in vacuum, at 0 K, with the film strained to the substrate. Indices are on the axes of each space group's standard setting. Each crystal was relaxed beforehand in r²SCAN+rVV10 in VASP. The learned potential PET-MAD ranked its faces and endings, and with D3 chose the arrangement, and but for magnetic metals and some other magnets set the film's thinning and inner displacements and each slab's far face, which DFT holds as they are. r²SCAN+rVV10 in our DFT code (PAW, 480 eV, dipole correction) relaxed up to 6 Å on each side of the interface, and the same atoms of each slab alone, for up to three pairs of endings. The values are those of the pair with the highest work of separation less the cost of its two cuts, which is the potential's less what the bare slabs gain in DFT. Band edges are those of the unstrained bulk crystals in HSE06, plus any spin–orbit shift from r²SCAN in VASP, lined up by the atoms' potentials in each slab's middle, and followed to the interface along any field there.", "check_against_measurements": {"summary": "The valence offsets were compared with published measurements on 103 pairs, whatever face was measured, and the conduction offsets on 40, many of them derived from measured gaps. They were 0.91 and 0.93 eV off (root mean square). Half of the valence offsets were within 0.38 eV, but 19 missed by over 1 eV, and the worst by 3.9 eV. Sorted afterwards, those with a face that is said to be made neutral by a partly filled plane, or with a warning of a field, did no better than predicting no change, and those with a gap of over 6 eV were about 1.2 eV off. The work and the dipole are unchecked. About a fifth of the library was added after this comparison: most of its magnets, ordered alloys and semimetals, every crystal of over 24 atoms, and those with Pr, Nd or a noble gas.", "properties": {"valence offset": {"bar": "missed, with a mean error in a change of 0.92 eV, against a bar of 0.35 and 1.76 for predicting no change", "least_change_taken_as_resolved": "0.95 eV"}, "conduction offset": {"bar": "missed, with a mean error in a change of 0.70 eV, against a bar of 0.35 and 1.42 for predicting no change", "least_change_taken_as_resolved": "0.95 eV"}}}, "warnings": ["Nothing tests whether the two crystals would react, or whether this interface could be grown. Other faces, endings or oxygen contents can give very different values."], "caution": "Some of these results are doubtful; see the notes after them.", "substrate": {"formula": "BaMg2Sb2", "space_group": "P-3m1", "lattice_lengths_A": [4.776, 4.776, 8.149], "face": "(10-11)", "cells_in_the_ending": 1, "outer_planes_before_relaxing": "Mg, BaSb at 1.0 Å, Sb at 1.3 Å, Mg at 2.1 Å", "hse06_gap_eV": 1.17, "r2scan_rvv10_gap_without_spin_orbit_coupling_eV": 1.16, "spin_orbit_coupling_included": true, "bare_ionisation_energy_eV": 3.87, "bare_electron_affinity_eV": 2.7}, "film": {"formula": "OsSi", "space_group": "P2_13", "lattice_lengths_A": [4.744, 4.744, 4.744], "face": "(100)", "cells_in_the_ending": 1, "outer_planes_before_relaxing": "OsSi, OsSi at 1.1 Å, OsSi at 2.5 Å", "note": "The lattice lengths are the unstrained crystal's, and the bare levels the strained film's.", "hse06_gap_eV": 0.79, "r2scan_rvv10_gap_without_spin_orbit_coupling_eV": 0.62, "spin_orbit_coupling_included": true, "bare_ionisation_energy_eV": 4.94, "bare_electron_affinity_eV": 4.14}, "fit": "4 cells of OsSi(100) on 2 of BaMg₂Sb₂(10-11), with [010] along [1-210], in 87.3 Å² and 220 atoms; the film is strained by +0.7% and −3.7% in the plane and +2.5% along its normal", "values": {"valence_offset_eV": 0.29, "conduction_offset_eV": -0.08, "work_of_separation_J_per_m2": 1.95, "shortest_distance_across_A": 2.67, "interface_dipole_eV": 1.36, "alignment": "between types I and II, as the two conduction edges are nearly level"}, "standard_errors": {}, "definitions": {"valence_offset_eV": "The film's valence edge less the substrate's.", "conduction_offset_eV": "The film's conduction edge less the substrate's.", "work_of_separation_J_per_m2": "The energy to part the interface into two relaxed slabs, with the film still strained.", "shortest_distance_across_A": "The shortest distance between an atom of the substrate and one of the film.", "interface_dipole_eV": "How far joining raises the film's levels against the substrate's, from where a common vacuum level puts them."}, "search": ["the learned potential PET-MAD, with D3's dispersion, relaxed 32 placings, and has a work of separation of 2.12 J/m² for this one", "BaMg₂Sb₂ ends, before relaxing and in one cell of its face, in Mg, BaSb at 1.0 Å, Sb at 1.3 Å, Mg at 2.1 Å", "OsSi ends, before relaxing and in one cell of its face, in OsSi, OsSi at 1.1 Å, OsSi at 2.5 Å", "OsSi is chiral, and the search may have laid it in either hand"], "other_endings": [], "bonding": "shortest distance across 2.67 Å (Os–Sb, the film's atom first); contacts within 1.17 times their covalent radii and 0.7 Å of both atoms' shortest: Os–Sb 4.6 per nm² at 2.67–2.77 Å, Os–Mg 4.6 per nm² at 2.70–2.87 Å, Si–Mg 1.1 per nm² at 2.93 Å, Si–Ba 4.6 per nm² at 3.22–3.57 Å, Os–Ba 2.3 per nm² at 3.68–3.71 Å", "structure": {"cell_A": [[4.776, 0.0, 0.0], [0.0, 18.277, 0.0], [0.0, 0.0, 57.6]], "symbols": "Mg Sb Ba Sb Mg Mg Sb Ba Sb Mg Mg Sb Ba Sb Mg Mg Sb Ba Sb Mg Mg Sb Ba Sb Mg Mg Sb Ba Sb Mg Mg Sb Ba Sb Mg Mg Sb Ba Sb Mg Mg Sb Ba Sb Mg Mg Sb Ba Sb Mg Mg Sb Ba Sb Mg Mg Sb Ba Sb Mg Os Si Si Os Os Si Si Os Os Si Si Os Os Si Si Os Os Si Si Os Os Si Si Os Os Si Si Os Os Si Si Os Os Si Si Os Os Si Si Os Os Si Si Os Os Si Si Os Os Si Si Os Os Si Si Os Os Si Si Os Os Si Si Os Os Si Si Os Os Si Si Os Os Si Si Os Os Si Si Os Os Si Si Os Os Si Si Os Os Si Si Os Os Si Si Os Os Si Si Os Os Si Si Os Os Si Si Os Os Si Si Os Os Si Si Os Os Si Si Os Os Si Si Os Os Si Si Os Os Si Si Os Os Si Si Os Os Si Si Os Os Si Si Os Os Si Si Os Os Si Si Os Os Si Si Os Os Si Si Os", "substrate_atoms": 60, "positions_from_the_learned_potential_A": [[2.39, 4.94, 6.7], [0.0, 6.35, 7.05], [2.39, 8.93, 7.28], [2.39, 2.32, 7.53], [0.0, 3.67, 8.43], [0.0, 6.78, 9.92], [2.39, 8.21, 10.73], [2.39, 1.65, 11.0], [4.78, 4.23, 11.24], [2.39, 5.63, 12.07], [2.39, 8.68, 13.62], [2.39, 0.95, 14.45], [0.0, 3.52, 14.69], [2.39, 6.1, 14.93], [0.0, 7.5, 15.76], [2.39, 1.41, 17.3], [0.0, 2.82, 18.14], [2.39, 5.39, 18.38], [4.78, 7.97, 18.62], [0.0, 0.24, 19.45], [4.78, 3.29, 20.99], [2.39, 4.69, 21.82], [0.06, 7.27, 22.09], [4.68, 0.7, 22.28], [2.27, 2.07, 23.05], [2.52, 5.27, 24.63], [0.29, 6.71, 25.52], [4.59, 0.04, 25.86], [2.19, 2.69, 25.81], [4.56, 4.12, 26.68], [0.0, 14.08, 6.7], [2.39, 15.48, 7.05], [0.0, 18.07, 7.28], [0.0, 11.46, 7.53], [2.39, 12.81, 8.43], [2.39, 15.92, 9.92], [0.0, 17.35, 10.73], [0.0, 10.79, 11.0], [2.39, 13.36, 11.24], [0.0, 14.77, 12.07], [4.78, 17.82, 13.62], [0.0, 10.09, 14.45], [2.39, 12.66, 14.69], [4.78, 15.24, 14.93], [2.39, 16.64, 15.76], [4.78, 10.55, 17.3], [2.39, 11.96, 18.14], [-0.0, 14.53, 18.38], [2.39, 17.11, 18.62], [2.39, 9.38, 19.45], [2.39, 12.42, 20.99], [0.0, 13.83, 21.82], [2.33, 16.42, 22.11], [2.47, 9.82, 22.26], [0.09, 11.19, 22.96], [4.7, 14.45, 24.64], [2.16, 15.82, 25.59], [2.66, 9.19, 25.83], [0.31, 11.84, 25.67], [2.72, 13.17, 26.67], [2.26, 13.99, 50.86], [4.66, 13.16, 50.9], [2.14, 11.72, 50.15], [4.66, 15.42, 49.98], [3.59, 13.05, 48.63], [1.32, 14.03, 48.56], [3.77, 15.42, 47.72], [1.17, 11.85, 47.57], [2.36, 14.14, 46.3], [4.56, 13.16, 46.12], [2.17, 11.74, 45.35], [4.76, 15.32, 45.14], [3.52, 13.03, 43.9], [1.34, 14.02, 43.69], [3.73, 15.44, 42.92], [1.14, 11.86, 42.71], [2.38, 14.15, 41.46], [4.56, 13.16, 41.26], [2.17, 11.74, 40.49], [4.76, 15.32, 40.28], [3.52, 13.03, 39.04], [1.34, 14.02, 38.83], [3.73, 15.44, 38.05], [1.14, 11.86, 37.85], [2.38, 14.15, 36.6], [4.56, 13.16, 36.4], [2.17, 11.74, 35.63], [4.76, 15.32, 35.42], [3.52, 13.03, 34.17], [1.34, 14.02, 33.97], [3.74, 15.44, 33.19], [1.13, 11.85, 33.02], [2.35, 14.15, 31.76], [4.52, 13.13, 31.57], [2.12, 11.75, 30.78], [4.75, 15.31, 30.63], [3.49, 13.12, 29.33], [1.24, 13.97, 29.04], [3.74, 15.44, 28.36], [1.02, 11.67, 28.2], [2.26, 9.42, 50.86], [4.66, 8.59, 50.9], [2.14, 7.16, 50.15], [4.66, 10.85, 49.98], [3.59, 8.48, 48.63], [1.32, 9.46, 48.56], [3.77, 10.85, 47.72], [1.17, 7.28, 47.57], [2.36, 9.57, 46.3], [4.56, 8.59, 46.12], [2.17, 7.17, 45.35], [4.76, 10.75, 45.14], [3.52, 8.46, 43.9], [1.34, 9.45, 43.69], [3.73, 10.87, 42.92], [1.14, 7.29, 42.71], [2.38, 9.58, 41.46], [4.56, 8.59, 41.26], [2.17, 7.17, 40.49], [4.76, 10.75, 40.28], [3.52, 8.46, 39.04], [1.34, 9.45, 38.83], [3.73, 10.87, 38.05], [1.14, 7.29, 37.85], [2.38, 9.58, 36.6], [4.56, 8.59, 36.4], [2.17, 7.17, 35.63], [4.76, 10.75, 35.42], [3.52, 8.46, 34.17], [1.34, 9.45, 33.97], [3.72, 10.86, 33.2], [1.13, 7.28, 33.02], [2.34, 9.57, 31.77], [4.51, 8.56, 31.55], [2.13, 7.19, 30.79], [4.7, 10.75, 30.64], [3.44, 8.52, 29.32], [1.17, 9.37, 28.95], [3.41, 10.85, 28.51], [0.98, 7.09, 28.11], [2.26, 4.85, 50.86], [4.66, 4.02, 50.9], [2.14, 2.59, 50.15], [4.66, 6.28, 49.98], [3.59, 3.91, 48.63], [1.32, 4.9, 48.56], [3.77, 6.28, 47.72], [1.17, 2.71, 47.57], [2.36, 5.0, 46.3], [4.56, 4.02, 46.12], [2.17, 2.6, 45.35], [4.76, 6.18, 45.14], [3.52, 3.89, 43.9], [1.34, 4.88, 43.69], [3.73, 6.3, 42.92], [1.14, 2.72, 42.71], [2.38, 5.01, 41.46], [4.56, 4.02, 41.26], [2.17, 2.6, 40.49], [4.76, 6.18, 40.28], [3.52, 3.89, 39.04], [1.34, 4.88, 38.83], [3.73, 6.3, 38.05], [1.14, 2.72, 37.85], [2.38, 5.01, 36.6], [4.56, 4.02, 36.4], [2.17, 2.6, 35.63], [4.76, 6.18, 35.42], [3.52, 3.89, 34.17], [1.34, 4.88, 33.97], [3.72, 6.3, 33.2], [1.16, 2.71, 33.01], [2.35, 5.01, 31.76], [4.55, 4.03, 31.59], [2.19, 2.62, 30.75], [4.72, 6.22, 30.62], [3.61, 4.01, 29.36], [1.34, 4.89, 29.07], [3.39, 6.31, 28.37], [1.22, 2.57, 28.32], [2.26, 0.28, 50.86], [4.66, 17.73, 50.9], [2.14, 16.29, 50.15], [4.66, 1.71, 49.98], [3.59, 17.61, 48.63], [1.32, 0.33, 48.56], [3.77, 1.71, 47.72], [1.17, 16.42, 47.57], [2.36, 0.43, 46.3], [4.56, 17.73, 46.12], [2.17, 16.31, 45.35], [4.76, 1.61, 45.14], [3.52, 17.6, 43.9], [1.34, 0.31, 43.69], [3.73, 1.73, 42.92], [1.14, 16.43, 42.71], [2.38, 0.44, 41.46], [4.56, 17.73, 41.26], [2.17, 16.31, 40.49], [4.76, 1.61, 40.28], [3.52, 17.6, 39.04], [1.34, 0.31, 38.83], [3.73, 1.73, 38.05], [1.14, 16.43, 37.85], [2.38, 0.44, 36.6], [4.56, 17.73, 36.4], [2.17, 16.31, 35.63], [4.76, 1.61, 35.42], [3.52, 17.6, 34.17], [1.34, 0.31, 33.97], [3.74, 1.73, 33.19], [1.15, 16.42, 33.0], [2.37, 0.43, 31.75], [4.55, 17.7, 31.56], [2.19, 16.31, 30.7], [4.76, 1.62, 30.67], [3.65, 17.68, 29.33], [1.38, 0.26, 29.04], [3.63, 1.74, 28.48], [1.3, 16.23, 28.18]], "relaxed_positions_A": [[2.39, 4.94, 6.7], [0.0, 6.35, 7.05], [2.39, 8.93, 7.28], [2.39, 2.32, 7.53], [0.0, 3.67, 8.43], [0.0, 6.78, 9.92], [2.39, 8.21, 10.73], [2.39, 1.65, 11.0], [4.78, 4.23, 11.24], [2.39, 5.63, 12.07], [2.39, 8.68, 13.62], [2.39, 0.95, 14.45], [0.0, 3.52, 14.69], [2.39, 6.1, 14.93], [0.0, 7.5, 15.76], [2.39, 1.41, 17.3], [0.0, 2.82, 18.14], [2.39, 5.39, 18.38], [4.78, 7.97, 18.62], [0.0, 0.24, 19.45], [4.78, 3.29, 20.99], [2.39, 4.69, 21.82], [0.06, 7.28, 22.08], [4.68, 0.69, 22.29], [2.27, 2.07, 23.04], [2.54, 5.3, 24.63], [0.31, 6.72, 25.56], [4.59, 0.07, 25.86], [2.17, 2.72, 25.81], [4.54, 4.11, 26.7], [0.0, 14.08, 6.7], [2.39, 15.48, 7.05], [0.0, 18.07, 7.28], [0.0, 11.46, 7.53], [2.39, 12.81, 8.43], [2.39, 15.92, 9.92], [0.0, 17.35, 10.73], [0.0, 10.79, 11.0], [2.39, 13.36, 11.24], [0.0, 14.77, 12.07], [4.78, 17.82, 13.62], [0.0, 10.09, 14.45], [2.39, 12.66, 14.69], [4.78, 15.24, 14.93], [2.39, 16.64, 15.76], [4.78, 10.55, 17.3], [2.39, 11.96, 18.14], [0.0, 14.53, 18.38], [2.39, 17.11, 18.62], [2.39, 9.38, 19.45], [2.39, 12.42, 20.99], [0.0, 13.83, 21.82], [2.33, 16.43, 22.08], [2.48, 9.82, 22.26], [0.11, 11.19, 22.97], [4.67, 14.47, 24.63], [2.14, 15.83, 25.62], [2.68, 9.22, 25.85], [0.31, 11.87, 25.7], [2.73, 13.16, 26.7], [2.24, 13.98, 50.92], [4.65, 13.15, 50.96], [2.13, 11.71, 50.21], [4.65, 15.41, 50.04], [3.57, 13.03, 48.69], [1.31, 14.02, 48.62], [3.76, 15.41, 47.79], [1.16, 11.84, 47.63], [2.35, 14.13, 46.36], [4.54, 13.15, 46.18], [2.15, 11.73, 45.41], [4.75, 15.31, 45.2], [3.51, 13.02, 43.96], [1.33, 14.01, 43.75], [3.72, 15.43, 42.98], [1.12, 11.84, 42.77], [2.36, 14.13, 41.52], [4.54, 13.15, 41.32], [2.15, 11.73, 40.55], [4.75, 15.31, 40.34], [3.51, 13.02, 39.1], [1.33, 14.01, 38.89], [3.72, 15.43, 38.11], [1.12, 11.84, 37.91], [2.36, 14.13, 36.66], [4.54, 13.15, 36.46], [2.15, 11.73, 35.69], [4.75, 15.31, 35.48], [3.51, 13.02, 34.23], [1.33, 14.01, 34.03], [3.72, 15.43, 33.24], [1.13, 11.84, 33.07], [2.35, 14.12, 31.81], [4.52, 13.12, 31.61], [2.11, 11.71, 30.76], [4.74, 15.3, 30.68], [3.5, 13.14, 29.39], [1.19, 13.96, 29.05], [3.74, 15.46, 28.38], [1.04, 11.66, 28.26], [2.24, 9.41, 50.92], [4.65, 8.58, 50.96], [2.13, 7.14, 50.21], [4.65, 10.84, 50.04], [3.57, 8.46, 48.69], [1.31, 9.45, 48.62], [3.76, 10.84, 47.79], [1.16, 7.27, 47.63], [2.35, 9.56, 46.36], [4.54, 8.58, 46.18], [2.15, 7.16, 45.41], [4.75, 10.74, 45.2], [3.51, 8.45, 43.96], [1.33, 9.44, 43.75], [3.72, 10.86, 42.98], [1.12, 7.28, 42.77], [2.36, 9.56, 41.52], [4.54, 8.58, 41.32], [2.15, 7.16, 40.55], [4.75, 10.74, 40.34], [3.51, 8.45, 39.1], [1.33, 9.44, 38.89], [3.72, 10.86, 38.11], [1.12, 7.28, 37.91], [2.36, 9.56, 36.66], [4.54, 8.58, 36.46], [2.15, 7.16, 35.69], [4.75, 10.74, 35.48], [3.51, 8.45, 34.23], [1.33, 9.44, 34.03], [3.71, 10.86, 33.23], [1.13, 7.27, 33.07], [2.32, 9.56, 31.82], [4.5, 8.53, 31.6], [2.12, 7.16, 30.77], [4.69, 10.72, 30.7], [3.46, 8.54, 29.39], [1.19, 9.37, 29.01], [3.45, 10.86, 28.52], [1.0, 7.09, 28.17], [2.24, 4.84, 50.92], [4.65, 4.01, 50.96], [2.13, 2.58, 50.21], [4.65, 6.27, 50.04], [3.57, 3.9, 48.69], [1.31, 4.88, 48.62], [3.76, 6.27, 47.79], [1.16, 2.7, 47.63], [2.35, 4.99, 46.36], [4.54, 4.01, 46.18], [2.15, 2.59, 45.41], [4.75, 6.17, 45.2], [3.51, 3.88, 43.96], [1.33, 4.87, 43.75], [3.72, 6.29, 42.98], [1.12, 2.71, 42.77], [2.36, 5.0, 41.52], [4.54, 4.01, 41.32], [2.15, 2.59, 40.55], [4.75, 6.17, 40.34], [3.51, 3.88, 39.1], [1.33, 4.87, 38.89], [3.72, 6.29, 38.11], [1.12, 2.71, 37.91], [2.36, 5.0, 36.66], [4.54, 4.01, 36.46], [2.15, 2.59, 35.69], [4.75, 6.17, 35.48], [3.51, 3.88, 34.23], [1.33, 4.87, 34.03], [3.71, 6.29, 33.23], [1.14, 2.7, 33.07], [2.34, 4.98, 31.81], [4.53, 3.99, 31.62], [2.17, 2.57, 30.75], [4.7, 6.19, 30.69], [3.58, 4.01, 29.41], [1.32, 4.89, 29.09], [3.44, 6.31, 28.39], [1.21, 2.56, 28.36], [2.24, 0.27, 50.92], [4.65, 17.72, 50.96], [2.13, 16.28, 50.21], [4.65, 1.7, 50.04], [3.57, 17.6, 48.69], [1.31, 0.32, 48.62], [3.76, 1.7, 47.79], [1.16, 16.41, 47.63], [2.35, 0.42, 46.36], [4.54, 17.72, 46.18], [2.15, 16.3, 45.41], [4.75, 1.6, 45.2], [3.51, 17.59, 43.96], [1.33, 0.3, 43.75], [3.72, 1.72, 42.98], [1.12, 16.41, 42.77], [2.36, 0.43, 41.52], [4.54, 17.72, 41.32], [2.15, 16.3, 40.55], [4.75, 1.6, 40.34], [3.51, 17.59, 39.1], [1.33, 0.3, 38.89], [3.72, 1.72, 38.11], [1.12, 16.41, 37.91], [2.36, 0.43, 36.66], [4.54, 17.72, 36.46], [2.15, 16.3, 35.69], [4.75, 1.6, 35.48], [3.51, 17.59, 34.23], [1.33, 0.3, 34.03], [3.72, 1.72, 33.23], [1.14, 16.4, 33.06], [2.35, 0.4, 31.81], [4.54, 17.68, 31.62], [2.18, 16.26, 30.71], [4.73, 1.59, 30.72], [3.61, 17.67, 29.38], [1.33, 0.25, 29.09], [3.62, 1.74, 28.51], [1.31, 16.22, 28.23]], "largest_force_eV_per_A": 0.04}, "notes_on_the_results": {"warnings": ["Alone, the slab of OsSi has states deep in its gap, as a face that isn't fully reconstructed does. Its bare levels, the dipole and the work may therefore be far from a real surface's.", "The joined cell has next to no gap in r²SCAN, so the offsets depend on how the states there are filled."]}, "run_times": ["structure search with the learned potential PET-MAD and D3 (220 atoms): 309 s on 16 vCPUs (Intel Xeon).", "r²SCAN+rVV10 potentials and edges of a bulk crystal in our DFT code, 2 runs (5 to 8 atoms): 5 to 6 s each on 16 vCPUs (AMD EPYC).", "HSE06 band edges of a bulk crystal in our DFT code, 2 runs (5 to 8 atoms): 7 to 8 s each on 16 vCPUs (AMD EPYC).", "r²SCAN+rVV10 relaxation of a slab in our DFT code, 3 runs (60 to 220 atoms): 79 to 2,336 s each on 16 vCPUs (AMD EPYC, Intel Xeon).", "r²SCAN+rVV10 single point of a slab in our DFT code (220 atoms): 320 s on 60 vCPUs (AMD EPYC).", "r²SCAN+rVV10 single point of a slab in our DFT code, 2 runs (60 to 160 atoms): 128 to 296 s each on 16 vCPUs (AMD EPYC, Intel Xeon)."]}